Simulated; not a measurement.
{"material": "amorphous Ge₃₂Sb₈Te₆₀", "family": "chalcogenide glasses", "design": {"Ge": 32, "As": 0, "Sb": 8, "Si": 0, "Ga": 0, "chalcogens": {"Te": 100}}, "nominal_atomic_percent": {"Ge": 32, "Sb": 8, "Te": 60.0}, "method": "One small cell of this glass, which a learned potential quenched from the melt. r²SCAN-D3 in the DFT code relaxed the atoms without spin, in a cell whose volume the potential had set, and HSE06 was run on the result. A gap lies between a cell's highest filled and lowest empty levels at Γ. The gap without tail states leaves about four orbitals per hundred atoms out of each band. The formation energy is from the elements' crystals, with no correction. The quench is many orders of magnitude faster than any real melt's, and the glass has no hydrogen or pores, so a deposited film may be denser or lighter. This composition may crystallise or unmix when it is really melted. In tests r²SCAN-D3 lowered the potential's resting cells by 20 to 75 meV/atom, so the potential's structures are approximate.", "check_against_measurements": "None of these values has been checked against measurements.", "atoms_in_the_cell": {"Ge": 25, "Sb": 6, "Te": 47}, "shows_crystalline_order": false, "formation_energy_ev_per_atom": 0.023, "r2scan_gap_ev": 0.327, "r2scan_gap_without_tail_states_ev": 0.855, "hse06_gap_ev": 0.475, "hse06_gap_without_tail_states_ev": 1.119, "relaxation": {"converged": true, "steps": 22, "energy_change_ev": -2.439, "largest_force_left_ev_per_angstrom": 0.035}, "structure_from_the_learned_potential": {"cubic_cell_side_angstrom": 13.657, "positions_angstrom": {"Ge": [[4.21, 12.526, 1.747], [8.618, 9.646, 8.654], [8.746, 11.865, 5.309], [3.874, 3.941, 12.419], [2.294, 13.592, 2.969], [12.142, 8.884, 12.001], [5.38, 7.402, 12.445], [5.394, 2.114, 13.584], [0.034, 2.967, 7.6], [8.645, 10.283, 11.108], [0.802, 5.661, 0.065], [5.45, 12.572, 8.659], [8.144, 2.135, 3.528], [4.388, 9.358, 4.158], [8.678, 12.774, 11.804], [3.955, 3.391, 7.821], [6.345, 10.081, 0.927], [9.059, 5.995, 10.561], [1.285, 7.451, 4.428], [2.862, 9.12, 8.595], [6.524, 10.497, 5.249], [0.761, 6.701, 6.762], [9.973, 5.051, 1.994], [6.237, 6.41, 7.918], [6.198, 5.246, 2.373]], "Sb": [[2.236, 13.125, 5.756], [1.939, 5.619, 10.974], [11.487, 2.626, 11.406], [12.574, 11.986, 4.305], [7.146, 2.39, 9.754], [11.732, 7.389, 2.106]], "Te": [[7.658, 8.023, 2.167], [6.253, 5.518, 10.558], [2.933, 11.645, 9.786], [2.066, 2.535, 2.515], [1.518, 2.787, 13.459], [7.912, 8.196, 4.911], [7.889, 1.867, 12.53], [12.336, 11.13, 10.649], [5.005, 13.386, 6.086], [11.562, 2.956, 1.477], [0.078, 8.826, 8.233], [11.976, 0.982, 7.282], [5.634, 2.36, 2.649], [4.148, 1.823, 9.916], [0.469, 2.802, 10.201], [12.658, 6.926, 10.31], [0.254, 12.44, 1.861], [8.912, 4.512, 4.338], [6.06, 9.918, 7.881], [9.678, 8.608, 12.831], [10.088, 11.411, 3.077], [7.972, 4.952, 0.265], [4.065, 6.778, 4.511], [0.055, 5.432, 2.816], [0.916, 12.912, 8.375], [10.349, 11.002, 7.207], [8.404, 13.418, 9.195], [12.19, 1.227, 4.562], [6.117, 10.255, 11.836], [12.397, 5.089, 6.863], [6.811, 12.351, 2.22], [2.997, 8.226, 11.376], [2.287, 10.134, 5.547], [9.641, 0.93, 1.707], [12.334, 8.641, 4.53], [4.137, 13.535, 13.009], [3.997, 5.851, 0.742], [0.129, 8.631, 0.384], [11.279, 12.868, 12.519], [2.173, 2.692, 5.993], [2.933, 5.871, 8.168], [9.014, 7.094, 8.032], [3.703, 9.868, 1.549], [8.301, 0.785, 5.772], [6.342, 3.866, 6.829], [9.933, 3.665, 9.254], [11.864, 5.208, 12.683]]}}, "structure_relaxed_by_dft": {"cubic_cell_side_angstrom": 13.657, "positions_angstrom": {"Ge": [[4.212, 12.436, 1.488], [8.745, 9.941, 8.898], [8.843, 11.483, 5.359], [3.828, 4.045, 12.661], [2.407, 13.435, 2.932], [12.12, 9.002, 12.162], [5.441, 7.51, 12.369], [5.251, 2.086, 13.645], [13.567, 3.057, 7.546], [8.663, 10.66, 11.307], [0.692, 5.503, 0.182], [5.22, 12.857, 8.755], [7.998, 1.663, 3.46], [4.881, 9.221, 3.999], [8.82, 13.123, 11.85], [3.927, 3.355, 7.646], [6.439, 9.788, 0.754], [8.894, 6.223, 10.711], [1.401, 7.936, 4.324], [3.011, 9.18, 8.799], [6.91, 9.863, 5.534], [0.936, 6.835, 6.63], [10.108, 4.731, 1.883], [6.066, 6.526, 6.83], [6.043, 5.243, 2.664]], "Sb": [[2.077, 13.033, 5.713], [1.9, 5.747, 11.071], [11.482, 2.88, 11.316], [12.6, 12.319, 4.256], [7.03, 2.714, 9.712], [11.798, 7.536, 2.349]], "Te": [[7.473, 7.718, 2.454], [6.183, 5.918, 10.309], [2.737, 11.758, 9.664], [2.078, 2.372, 2.555], [1.473, 2.765, 13.514], [8.28, 7.523, 5.301], [7.765, 2.351, 12.634], [12.447, 11.073, 10.591], [4.894, 13.442, 6.072], [11.29, 2.369, 1.244], [0.275, 8.813, 8.324], [11.826, 1.147, 7.164], [5.484, 2.035, 2.693], [4.049, 1.853, 9.783], [0.526, 2.743, 10.116], [12.745, 6.943, 10.448], [0.304, 12.33, 1.813], [9.022, 3.911, 4.263], [6.208, 9.971, 8.102], [9.654, 8.913, 13.041], [10.15, 11.093, 3.14], [7.864, 4.931, 0.227], [4.367, 6.619, 4.635], [13.553, 5.33, 2.754], [0.543, 12.863, 8.26], [10.486, 11.168, 7.374], [8.32, 0.154, 9.261], [11.907, 1.415, 4.346], [6.089, 10.394, 11.701], [12.486, 5.257, 6.701], [6.697, 12.045, 2.297], [2.907, 8.372, 11.545], [2.782, 10.07, 5.559], [9.211, 0.488, 1.469], [12.478, 8.677, 4.836], [4.165, 13.507, 12.75], [3.938, 5.871, 0.964], [0.064, 8.677, 0.548], [11.545, 13.143, 12.146], [2.012, 2.576, 5.977], [2.988, 5.819, 8.249], [9.553, 7.545, 8.408], [3.745, 9.778, 1.318], [8.166, 0.361, 5.77], [6.268, 3.72, 6.466], [9.798, 3.938, 9.306], [11.746, 5.38, 12.739]]}}, "run_times": ["a learned potential's quench at 0.5 K/ps in LAMMPS, 4 melts to a run, 4 runs (400 atoms): 4,017 to 5,311 s each on 4 vCPUs (AMD EPYC, Intel Xeon).", "a learned potential's quench of 6 small cells in LAMMPS (78 atoms): 233 s on 4 vCPUs (AMD EPYC).", "r²SCAN-D3 relaxation, 6 runs (78 to 83 atoms): 191 to 669 s each on 16 vCPUs (AMD EPYC, Intel Xeon).", "r²SCAN-D3 single point, 6 runs (78 to 83 atoms): 9 to 35 s each on 16 vCPUs (AMD EPYC, Intel Xeon).", "HSE06 single point, 6 runs (78 to 83 atoms): 39 to 89 s each on 16 vCPUs (AMD EPYC, Intel Xeon)."]}